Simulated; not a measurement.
{"formula": "LiCePo2", "space_group": "R-3m", "property": "orbital make-up of the electronic states", "method": {"name": "r²SCAN+rVV10, with Löwdin's projections of the states", "program": "our DFT code", "known_error": "In our tests on 61 crystals, our DFT code and VASP agreed within 0.05 eV on a centre and 1 point on a share nine times in ten, but another choice of orbitals often changes a share by 10 to 60% of itself, and typically moves a centre by 0.1 eV, or by 0.3 for an early metal's d and 0.7 for a metal's p."}, "notes": ["Our DFT code projects the states on free atoms' orbitals, made orthogonal by Löwdin's method, and our own script averages over energy, so counts and shares are approximate.", "A shell's centre is the mean energy of the middle 80% of its filled states, over all its element's atoms, and its marks are the means around their 10% and 90% points. Its count includes its share of the bonds, so a formally empty shell has one too.", "Energies are from the valence-band top, and states are counted down to −12 eV, or −17 for Ce 5d and Po 6p. A shell may have gaps between its marks, so its centre is a mean and needn't be a level. Weight in a distant band can pull a mark far out, and the centre too.", "The shares of the highest filled and the lowest empty state are means over any states that are degenerate with them. Those within 0.3 eV can differ, since a flatter band nearby can outweigh that state.", "The rest of the states lies in shells that aren't named, such as most elements' outer s, or in no orbital, as between the atoms. Most metals' empty p shells aren't projected on, so their neighbours' counts and shares take in part of that weight.", "The d shell of Ce is wide enough to take in part of the neighbours' states, so its weight in the filled states can be too high.", "These states are calculated without spin–orbit coupling, which would split Ce 4f and Po 6p.", "The remaining notes are on the crystal's structure and ground state.", "One compound that might be among its lowest competing phases, Ce₁₀Po₁₉ (structure by analogy, space group P4_2/n, with 58 atoms in its primitive cell), went uncalculated, so the energy above the hull may be too low.", "Nearly all the compounds of Po from which the hull is built are copies of like elements' compounds, so a missing competing phase is likelier than usual.", "r²SCAN leaves the 4f electron of trivalent Ce at the Fermi level, which can make an insulator a metal. A partly filled 4f shell has several states in r²SCAN, and a calculation can end in one that is up to 0.1 eV per atom above the lowest.", "With spin–orbit coupling a gap in r²SCAN+rVV10 is usually too narrow, so it needn't be nearer the real one than the gap without.", "r²SCAN+rVV10 can choose the wrong magnetic order, or give one to a crystal that really has none."], "caution": "The crystal's structure or ground state is in some doubt; see the notes after the results.", "structure": {"cell": {"a": 4.588, "c": 21.631}, "sites": [["Li", "3a", 0, 0, 0], ["Ce", "3b", 0, 0, 0.5], ["Po", "6c", 0, 0, 0.255]], "relaxed_in": "r²SCAN+rVV10", "starting_structure": "a guess, made by putting other elements into another crystal's structure, with its cell estimated from like compounds, by learned potentials and a fit to DFT's volumes"}, "values": {"filled_shells": {"Ce 5d": {"electrons_per_atom": 1.8, "centre_eV": -2.37, "lower_mark_eV": -8.5, "upper_mark_eV": -1.2}, "Ce 4f": {"electrons_per_atom": 1.2, "centre_eV": -0.13, "lower_mark_eV": -1.2, "upper_mark_eV": 0.0}, "Po 6p": {"electrons_per_atom": 4.7, "centre_eV": -2.02, "lower_mark_eV": -3.2, "upper_mark_eV": -1.0}}, "shares_within_0.3_eV_of_the_valence_band_top_percent": {"Ce 4f": 99}, "shares_within_0.3_eV_of_the_conduction_band_bottom_percent": {"Ce 4f": 89, "Ce 5d": 7, "Po 6p": 3, "the rest": 2}, "shares_of_the_highest_filled_state_percent": {"Ce 4f": 100}, "shares_of_the_lowest_empty_state_percent": {"Ce 5d": 87, "Po 6p": 6, "the rest": 7}}, "ground_state": {"method": "r²SCAN+rVV10", "program": "our DFT code", "energy_above_hull_meV_per_atom": 1, "magnetic_order": "antiferromagnetic"}, "notes_on_the_results": {"notes": ["The remaining notes are on the crystal's structure and ground state.", "Beside the open 4f shell of trivalent Ce, the gap in r²SCAN+rVV10 usually opens at the 4f levels, and one of this size was typically a third of HSE06's in our tests."]}, "run_times": {"this_property": ["Our DFT code, r²SCAN+rVV10 single point with density of states (8 atoms, 112 k-points, 768-point k-mesh for the density of states, spin-polarised): 92 s on 16 vCPUs (Intel Xeon)."]}}